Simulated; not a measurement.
{"material": "Fm-3m PbS(110) on Pca2₁ HfO₂(110)", "family": "junctions of semiconductors and insulators", "design": {"substrate": "HfO2 Pca2_1", "film": "PbS", "fit": 1}, "method": "One abrupt interface between two stoichiometric slabs in vacuum, at 0 K, with the film strained to the substrate. Indices are on the axes of each space group's standard setting. Each crystal was relaxed beforehand in r²SCAN+rVV10 in VASP. The learned potential PET-MAD ranked its faces and endings, and with D3 chose the arrangement, and but for magnetic metals and some other magnets set the film's thinning and inner displacements and each slab's far face, which DFT holds as they are. r²SCAN+rVV10 in our DFT code (PAW, 480 eV, dipole correction) relaxed up to 6 Å on each side of the interface, and the same atoms of each slab alone, for up to three pairs of endings. The values are those of the pair with the highest work of separation less the cost of its two cuts, which is the potential's less what the bare slabs gain in DFT. Band edges are those of the unstrained bulk crystals in HSE06, plus any spin–orbit shift, lined up by the atoms' potentials in each slab's middle, and followed to the interface along any field there. The spin–orbit shifts of PbS are HSE06's own, on that build. They're how far the whole zone's edges move, against the mean potential, when the coupling is turned on. The spin–orbit shifts of HfO₂ are from r²SCAN in VASP.", "check_against_measurements": {"summary": "The valence offsets were compared with published measurements on 103 pairs, whatever face was measured, and the conduction offsets on 40, many of them derived from measured gaps. They were 0.91 and 0.93 eV off (root mean square). Half of the valence offsets were within 0.38 eV, but 19 missed by over 1 eV, and the worst by 3.9 eV. Sorted afterwards, those with a face that is said to be made neutral by a partly filled plane, or with a warning of a field, did no better than predicting no change, and those with a gap of over 6 eV were about 1.2 eV off. The work and the dipole are unchecked. About a fifth of the library was added after this comparison: most of its magnets, ordered alloys and semimetals, every crystal of over 24 atoms, and those with Pr, Nd or a noble gas.", "properties": {"valence offset": {"bar": "missed, with a mean error in a change of 0.92 eV, against a bar of 0.35 and 1.76 for predicting no change", "least_change_taken_as_resolved": "0.95 eV"}, "conduction offset": {"bar": "missed, with a mean error in a change of 0.70 eV, against a bar of 0.35 and 1.42 for predicting no change", "least_change_taken_as_resolved": "0.95 eV"}}}, "known_limit": "Our DFT code often warns that a k-mesh, which is shifted off Γ, lacks the crystal's symmetry. For 107 bulk crystals with that warning, the HSE06 gaps were within 0.1 eV of VASP's. Its effect on the slabs is untested.", "warnings": ["Nothing tests how far the two crystals would react in time, or whether this interface could be grown. Other faces, endings or oxygen contents can give very different values."], "caution": "Some of these results are doubtful; see the notes after them.", "substrate": {"formula": "HfO2", "space_group": "Pca2_1", "lattice_lengths_A": [5.223, 5.015, 5.037], "face": "(110)", "cells_in_the_ending": 1, "outer_planes_before_relaxing": "HfO₃, Hf at 0.4 Å, O at 0.9 Å, O at 1.3 Å", "on_the_relaxed_bare_face": "each element's outermost atom lies at a depth of 0.0 Å for O and 0.4 Å for Hf", "hse06_gap_eV": 6.04, "r2scan_rvv10_gap_without_spin_orbit_coupling_eV": 4.95, "spin_orbit_coupling_included": true, "bare_ionisation_energy_eV": 7.11, "bare_electron_affinity_eV": 1.07}, "film": {"formula": "PbS", "space_group": "Fm-3m", "lattice_lengths_A": [5.944, 5.944, 5.944], "face": "(110)", "cells_in_the_ending": 1, "outer_planes_before_relaxing": "PbS, PbS at 2.1 Å", "on_the_relaxed_bare_face": "each element's outermost atom lies at a depth of 0.0 Å for Pb and 0.1 Å for S", "note": "The lattice lengths are the unstrained crystal's, and the bare levels the strained film's.", "hse06_gap_eV": 0.3, "r2scan_rvv10_gap_without_spin_orbit_coupling_eV": 0.59, "spin_orbit_coupling_included": true, "bare_ionisation_energy_eV": 4.55, "bare_electron_affinity_eV": 4.25}, "fit": "3 cells of PbS(110) on 2 of HfO₂(110), with [1-1-2] along [1-10], in 72.9 Å² and 186 atoms; the film is strained by −0.5% and −2.1% in the plane and +1.4% along its normal", "values": {"valence_offset_eV": 2.91, "conduction_offset_eV": -2.82, "work_of_separation_J_per_m2": 0.96, "shortest_distance_across_A": 2.33, "interface_dipole_eV": 0.35, "alignment": "straddling (type I), with the lower conduction edge in PbS and the higher valence edge in PbS"}, "standard_errors": {}, "definitions": {"valence_offset_eV": "The film's valence edge less the substrate's.", "conduction_offset_eV": "The film's conduction edge less the substrate's.", "work_of_separation_J_per_m2": "The energy to part the interface into two relaxed slabs, with the film still strained.", "shortest_distance_across_A": "The shortest distance between an atom of the substrate and one of the film.", "interface_dipole_eV": "How far joining raises the film's levels against the substrate's, from where a common vacuum level puts them."}, "search": ["the learned potential PET-MAD, with D3's dispersion, relaxed 32 placings of 2 pairs of endings, and has a work of separation of 0.99 J/m² for this one", "HfO₂ ends, before relaxing and in one cell of its face, in HfO₃, Hf at 0.4 Å, O at 0.9 Å, O at 1.3 Å", "PbS ends, before relaxing and in one cell of its face, in PbS, PbS at 2.1 Å"], "other_endings": ["in the same DFT with HfO₂ ending in O, Hf₂O at 0.6 Å, O₂ at 0.9 Å, HfO₃ at 2.4 Å, which ranks 0.20 J/m² behind: valence offset +2.97 eV, conduction offset −2.77 eV, dipole +0.34 eV and work of separation 0.89 J/m², with a bare ionisation energy of 7.18 eV for HfO₂ and Pb–O nearest across (its joined cell's furthest atom, of Pb, moved 0.61 Å)"], "bonding": "shortest distance across 2.33 Å (Pb–O, the film's atom first); contacts within 1.17 times their covalent radii and 0.7 Å of both atoms' shortest: Pb–O 1.4 per nm² at 2.33 Å, S–Hf 2.7 per nm² at 2.56–2.69 Å, Pb–Hf 1.4 per nm² at 3.11 Å", "structure": {"cell_A": [[0.0, 7.24, 0.0], [-10.074, 0.0, 0.0], [0.0, 0.0, 53.76]], "symbols": "O O O Hf Hf O O Hf Hf O O O O O O Hf Hf O O Hf Hf O O O O O O Hf Hf O O Hf Hf O O O O O O Hf Hf O O Hf Hf O O O O O O Hf Hf O O Hf Hf O O O O O O Hf Hf O O Hf Hf O O O O O O Hf Hf O O Hf Hf O O O O O O Hf Hf O O Hf Hf O O O O O O Hf Hf O O Hf Hf O O O O O O Hf Hf O O Hf Hf O O O Pb S Pb S Pb S Pb S Pb S Pb S Pb S Pb S Pb S Pb S Pb S Pb S Pb S Pb S Pb S Pb S Pb S Pb S Pb S Pb S Pb S Pb S Pb S Pb S Pb S Pb S Pb S Pb S Pb S Pb S Pb S Pb S Pb S", "substrate_atoms": 120, "positions_from_the_learned_potential_A": [[-3.82, 3.31, 6.83], [-1.64, 0.47, 6.86], [-1.22, 3.24, 7.01], [-5.0, 4.9, 7.28], [-5.1, 1.58, 7.31], [-4.19, 6.81, 7.36], [-1.77, 5.32, 8.17], [-2.51, 3.36, 8.59], [-2.5, 7.16, 8.61], [-3.76, 1.67, 8.93], [-4.29, 4.51, 9.04], [-1.22, 1.63, 9.04], [-3.78, 6.79, 10.41], [-1.81, 3.94, 10.46], [-1.26, 6.7, 10.55], [-5.02, 1.24, 10.72], [-5.06, 5.04, 10.87], [-4.33, 3.07, 11.32], [-1.82, 1.58, 11.76], [-2.52, 6.87, 12.27], [-2.52, 3.38, 12.4], [-3.78, 5.2, 12.54], [-4.34, 0.69, 12.62], [-1.26, 5.09, 12.65], [-3.78, 3.04, 14.06], [-1.82, 0.19, 14.09], [-1.26, 2.92, 14.17], [-5.03, 4.74, 14.31], [-5.03, 1.25, 14.44], [-4.34, 6.54, 14.95], [-1.82, 5.05, 15.38], [-2.52, 3.11, 15.89], [-2.52, 6.85, 16.01], [-3.78, 1.43, 16.16], [-4.34, 4.16, 16.23], [-1.26, 1.32, 16.27], [-3.78, 6.51, 17.67], [-1.82, 3.67, 17.71], [-1.26, 6.39, 17.78], [-5.03, 0.98, 17.93], [-5.03, 4.72, 18.06], [-4.34, 2.78, 18.57], [-1.79, 1.29, 19.04], [-2.53, 6.56, 19.45], [-2.52, 3.09, 19.65], [-3.79, 4.93, 19.78], [-4.29, 0.44, 19.88], [-1.27, 4.77, 19.93], [-3.76, 2.86, 21.36], [-1.76, 7.08, 21.29], [-1.28, 2.62, 21.51], [-5.05, 4.46, 21.61], [-5.07, 1.01, 21.7], [-4.37, 6.25, 22.21], [-1.77, 4.79, 22.85], [-2.53, 2.81, 23.24], [-2.55, 6.67, 23.03], [-3.7, 1.15, 23.19], [-4.23, 3.83, 23.7], [-1.28, 0.92, 23.63], [-8.86, 3.31, 6.83], [-6.67, 0.47, 6.86], [-6.25, 3.24, 7.01], [-10.04, 4.9, 7.28], [-0.06, 1.58, 7.31], [-9.23, 6.81, 7.36], [-6.81, 5.32, 8.17], [-7.55, 3.36, 8.59], [-7.53, 7.16, 8.61], [-8.8, 1.67, 8.93], [-9.32, 4.51, 9.04], [-6.26, 1.63, 9.04], [-8.82, 6.79, 10.41], [-6.85, 3.94, 10.46], [-6.3, 6.7, 10.55], [-10.05, 1.24, 10.72], [-0.02, 5.04, 10.87], [-9.37, 3.07, 11.32], [-6.86, 1.58, 11.76], [-7.55, 6.87, 12.27], [-7.55, 3.38, 12.4], [-8.81, 5.2, 12.54], [-9.38, 0.69, 12.62], [-6.29, 5.09, 12.65], [-8.81, 3.04, 14.06], [-6.86, 0.19, 14.09], [-6.29, 2.92, 14.17], [-10.07, 4.74, 14.31], [-10.07, 1.25, 14.44], [-9.38, 6.54, 14.95], [-6.86, 5.05, 15.38], [-7.55, 3.11, 15.89], [-7.55, 6.85, 16.01], [-8.81, 1.43, 16.16], [-9.38, 4.16, 16.23], [-6.29, 1.32, 16.27], [-8.81, 6.51, 17.67], [-6.86, 3.67, 17.71], [-6.29, 6.39, 17.78], [-10.07, 0.98, 17.93], [-10.07, 4.72, 18.06], [-9.37, 2.77, 18.53], [-6.85, 1.27, 19.01], [-7.56, 6.56, 19.49], [-7.55, 3.1, 19.57], [-8.81, 4.9, 19.79], [-9.37, 0.39, 19.88], [-6.29, 4.81, 19.92], [-8.82, 2.69, 21.21], [-6.81, 7.08, 21.32], [-6.3, 2.68, 21.31], [-0.01, 4.43, 21.7], [-0.01, 0.95, 21.69], [-9.33, 6.24, 22.23], [-6.74, 4.74, 22.86], [-7.66, 2.8, 22.91], [-7.55, 6.65, 23.19], [-8.81, 1.12, 23.32], [-9.29, 3.78, 23.43], [-6.37, 1.15, 23.45], [-6.42, 3.53, 46.93], [-7.95, 5.72, 46.86], [-6.34, 7.02, 44.99], [-4.64, 4.6, 45.06], [-6.33, 3.39, 42.65], [-8.03, 5.83, 42.62], [-6.34, 7.03, 40.61], [-4.66, 4.61, 40.61], [-6.34, 3.41, 38.48], [-8.02, 5.82, 38.48], [-6.34, 7.03, 36.35], [-4.66, 4.61, 36.35], [-6.34, 3.41, 34.22], [-8.02, 5.82, 34.22], [-6.34, 7.03, 32.08], [-4.66, 4.61, 32.08], [-6.42, 3.38, 29.95], [-8.1, 5.75, 29.95], [-6.41, 7.11, 27.74], [-4.62, 4.61, 27.6], [-5.69, 3.22, 25.37], [-8.0, 6.07, 25.66], [-3.06, 5.94, 46.93], [-4.6, 0.9, 46.86], [-2.98, 2.2, 44.99], [-1.29, 7.01, 45.06], [-2.97, 5.8, 42.65], [-4.67, 1.0, 42.62], [-2.98, 2.2, 40.61], [-1.3, 7.03, 40.61], [-2.98, 5.82, 38.48], [-4.66, 0.99, 38.48], [-2.98, 2.2, 36.35], [-1.3, 7.03, 36.35], [-2.98, 5.82, 34.22], [-4.66, 0.99, 34.22], [-2.98, 2.2, 32.08], [-1.3, 7.03, 32.08], [-2.94, 5.82, 30.05], [-4.68, 0.97, 30.1], [-2.95, 2.14, 27.93], [-1.34, 6.94, 27.75], [-2.94, 5.72, 25.95], [-4.55, 0.97, 26.11], [-9.78, 1.12, 46.93], [-1.24, 3.31, 46.86], [-9.69, 4.61, 44.99], [-8.0, 2.19, 45.06], [-9.69, 0.98, 42.65], [-1.31, 3.42, 42.62], [-9.7, 4.61, 40.61], [-8.02, 2.2, 40.61], [-9.7, 0.99, 38.48], [-1.3, 3.41, 38.48], [-9.7, 4.61, 36.35], [-8.02, 2.2, 36.35], [-9.7, 0.99, 34.22], [-1.3, 3.41, 34.22], [-9.7, 4.61, 32.08], [-8.02, 2.2, 32.08], [-9.64, 1.04, 29.91], [-1.2, 3.48, 30.03], [-9.58, 4.62, 27.65], [-8.01, 2.24, 27.86], [-9.85, 1.14, 25.52], [-1.62, 3.34, 25.74]], "relaxed_positions_A": [[-3.82, 3.31, 6.83], [-1.64, 0.47, 6.86], [-1.22, 3.24, 7.01], [-5.0, 4.9, 7.28], [-5.1, 1.58, 7.31], [-4.19, 6.81, 7.36], [-1.77, 5.32, 8.17], [-2.51, 3.36, 8.59], [-2.5, 7.16, 8.61], [-3.76, 1.67, 8.93], [-4.29, 4.51, 9.04], [-1.22, 1.63, 9.04], [-3.78, 6.79, 10.41], [-1.81, 3.94, 10.46], [-1.26, 6.7, 10.55], [-5.02, 1.24, 10.72], [-5.06, 5.04, 10.87], [-4.33, 3.07, 11.32], [-1.82, 1.58, 11.76], [-2.52, 6.87, 12.27], [-2.52, 3.38, 12.4], [-3.78, 5.2, 12.54], [-4.34, 0.69, 12.62], [-1.26, 5.09, 12.65], [-3.78, 3.04, 14.06], [-1.82, 0.19, 14.09], [-1.26, 2.92, 14.17], [-5.03, 4.74, 14.31], [-5.03, 1.25, 14.44], [-4.34, 6.54, 14.95], [-1.82, 5.05, 15.38], [-2.52, 3.11, 15.89], [-2.52, 6.85, 16.01], [-3.78, 1.43, 16.16], [-4.34, 4.16, 16.23], [-1.26, 1.32, 16.27], [-3.78, 6.51, 17.67], [-1.82, 3.67, 17.71], [-1.26, 6.39, 17.78], [-5.03, 0.98, 17.93], [-5.03, 4.72, 18.06], [-4.35, 2.78, 18.57], [-1.81, 1.29, 19.02], [-2.53, 6.56, 19.45], [-2.53, 3.09, 19.66], [-3.79, 4.93, 19.77], [-4.3, 0.43, 19.87], [-1.27, 4.76, 19.92], [-3.77, 2.85, 21.34], [-1.76, 7.07, 21.28], [-1.29, 2.6, 21.5], [-5.05, 4.45, 21.62], [-5.07, 1.01, 21.7], [-4.36, 6.24, 22.2], [-1.78, 4.78, 22.82], [-2.52, 2.8, 23.25], [-2.55, 6.66, 23.04], [-3.69, 1.14, 23.17], [-4.26, 3.81, 23.66], [-1.27, 0.91, 23.61], [-8.86, 3.31, 6.83], [-6.67, 0.47, 6.86], [-6.25, 3.24, 7.01], [-10.04, 4.9, 7.28], [-0.06, 1.58, 7.31], [-9.23, 6.81, 7.36], [-6.81, 5.32, 8.17], [-7.55, 3.36, 8.59], [-7.53, 7.16, 8.61], [-8.8, 1.67, 8.93], [-9.32, 4.51, 9.04], [-6.26, 1.63, 9.04], [-8.82, 6.79, 10.41], [-6.85, 3.94, 10.46], [-6.3, 6.7, 10.55], [-10.05, 1.24, 10.72], [-0.02, 5.04, 10.87], [-9.37, 3.07, 11.32], [-6.86, 1.58, 11.76], [-7.55, 6.87, 12.27], [-7.55, 3.38, 12.4], [-8.81, 5.2, 12.54], [-9.38, 0.69, 12.62], [-6.29, 5.09, 12.65], [-8.81, 3.04, 14.06], [-6.86, 0.19, 14.09], [-6.29, 2.92, 14.17], [-10.07, 4.74, 14.31], [-10.07, 1.25, 14.44], [-9.38, 6.54, 14.95], [-6.86, 5.05, 15.38], [-7.55, 3.11, 15.89], [-7.55, 6.85, 16.01], [-8.81, 1.43, 16.16], [-9.38, 4.16, 16.23], [-6.29, 1.32, 16.27], [-8.81, 6.51, 17.67], [-6.86, 3.67, 17.71], [-6.29, 6.39, 17.78], [-10.07, 0.98, 17.93], [-10.07, 4.72, 18.06], [-9.37, 2.77, 18.53], [-6.86, 1.27, 18.99], [-7.56, 6.56, 19.5], [-7.55, 3.1, 19.58], [-8.81, 4.9, 19.77], [-9.38, 0.38, 19.87], [-6.28, 4.8, 19.91], [-8.83, 2.69, 21.21], [-6.82, 7.07, 21.31], [-6.3, 2.67, 21.3], [-0.02, 4.43, 21.7], [-0.01, 0.95, 21.7], [-9.33, 6.23, 22.22], [-6.76, 4.73, 22.83], [-7.65, 2.79, 22.92], [-7.56, 6.65, 23.2], [-8.81, 1.12, 23.31], [-9.3, 3.77, 23.42], [-6.36, 1.13, 23.44], [-6.42, 3.53, 46.93], [-7.96, 5.72, 46.86], [-6.34, 7.02, 44.99], [-4.65, 4.59, 45.06], [-6.34, 3.39, 42.65], [-8.03, 5.82, 42.62], [-6.35, 7.02, 40.61], [-4.67, 4.61, 40.61], [-6.35, 3.4, 38.48], [-8.02, 5.82, 38.48], [-6.35, 7.02, 36.35], [-4.67, 4.61, 36.35], [-6.35, 3.4, 34.21], [-8.02, 5.82, 34.21], [-6.35, 7.02, 32.08], [-4.67, 4.61, 32.08], [-6.4, 3.36, 29.97], [-8.11, 5.76, 29.95], [-6.4, 7.1, 27.74], [-4.64, 4.59, 27.58], [-5.71, 3.21, 25.38], [-8.0, 6.06, 25.65], [-3.06, 5.94, 46.93], [-4.6, 0.89, 46.86], [-2.98, 2.19, 44.99], [-1.29, 7.01, 45.06], [-2.98, 5.8, 42.65], [-4.67, 1.0, 42.62], [-2.99, 2.2, 40.61], [-1.31, 7.02, 40.61], [-2.99, 5.82, 38.48], [-4.67, 0.99, 38.48], [-2.99, 2.2, 36.35], [-1.31, 7.02, 36.35], [-2.99, 5.82, 34.21], [-4.67, 0.99, 34.21], [-2.99, 2.2, 32.08], [-1.31, 7.02, 32.08], [-2.94, 5.82, 30.08], [-4.69, 0.97, 30.08], [-2.96, 2.14, 27.94], [-1.34, 6.93, 27.76], [-2.91, 5.72, 25.97], [-4.55, 0.96, 26.09], [-9.78, 1.11, 46.93], [-1.24, 3.31, 46.86], [-9.7, 4.61, 44.99], [-8.01, 2.18, 45.06], [-9.69, 0.97, 42.65], [-1.31, 3.41, 42.62], [-9.7, 4.61, 40.61], [-8.02, 2.2, 40.61], [-9.7, 0.99, 38.48], [-1.31, 3.4, 38.48], [-9.7, 4.61, 36.35], [-8.02, 2.2, 36.35], [-9.7, 0.99, 34.21], [-1.31, 3.4, 34.21], [-9.7, 4.61, 32.08], [-8.02, 2.2, 32.08], [-9.64, 1.04, 29.94], [-1.22, 3.49, 30.01], [-9.58, 4.6, 27.69], [-8.02, 2.23, 27.84], [-9.83, 1.12, 25.58], [-1.62, 3.32, 25.72]], "largest_force_eV_per_A": 0.047}, "notes_on_the_results": {"warnings": ["Spin–orbit coupling may close or invert PbS's gap, so its edges may be out by a few tenths of an eV.", "The comparison with measurements had no search of the whole zone, and took every spin–orbit shift from r²SCAN, so it doesn't test how the edges of PbS are found here."]}, "run_times": ["structure search with the learned potential PET-MAD and D3 (186 atoms): 386 s on 16 vCPUs (AMD EPYC).", "r²SCAN+rVV10 potentials and edges of a bulk crystal in our DFT code, 2 runs (2 to 12 atoms): 5 to 10 s each on 16 vCPUs (AMD EPYC, Intel Xeon).", "HSE06 band edges of a bulk crystal in our DFT code, 2 runs (2 to 12 atoms): 8 to 11 s each on 16 vCPUs (AMD EPYC).", "r²SCAN+rVV10 relaxation of a slab in our DFT code, 5 runs (66 to 186 atoms): 39 to 1,155 s each on 16 vCPUs (AMD EPYC).", "r²SCAN+rVV10 single point of a slab in our DFT code, 5 runs (66 to 186 atoms): 40 to 247 s each on 16 vCPUs (AMD EPYC, Intel Xeon).", "HSE06 band edges of HfO₂, at listed points and over the zone, in our DFT code (12 atoms): 15 s on 16 vCPUs (AMD EPYC).", "HSE06 band edges of PbS, at listed points and over the zone, in our DFT code (2 atoms): 9 s on 16 vCPUs (AMD EPYC).", "HSE06 band edges of PbS over the zone, without and with spin–orbit coupling, each started from r²SCAN, in our DFT code (2 atoms): 54 s on 16 vCPUs (Intel Xeon)."]}